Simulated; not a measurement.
{"series": "Pd as a solute at steps", "what_changes": "the surface and its step", "about": "These values are gathered from the members' own records, and the series may have further members that aren't given here. A pair of members is compared in the methods that have both. The methods disagree on it if two put it in opposite orders, each by more than any stated margin, and it's otherwise too close to tell if one is within that margin. Signs are counted likewise. A percentage is null where the mean size is within the margin. Agreement between methods doesn't show that they're right.", "quantities": [{"quantity": "the binding to the step, in eV", "methods_and_checks": [{"for": ["the A step (close-packed, with a square microfacet) on Cu(111)", "the B step (close-packed, with a triangular microfacet) on Cu(111)", "the step along [011] on Cu(100)"], "about": "Single points in VASP on PBEsol's structures, each stretched to the method's own bulk lattice, at 0 K and with no reconstruction. The k-mesh is about 1.4 times as dense each way as our usual one. The method missed our check of whether guests gather at steps: r²SCAN+rVV10 matched 27 of 29 observations on our usual k-mesh, but so does always guessing steps. The cell's size is the largest numerical error that we found. In PBEsol tests of guests on Cu, Mo and Ru, terraces about 1.5 times as wide moved the binding by 0.01 to 0.12 eV, which is 5 to 40% of those over 0.1 eV."}, {"for": ["the step along [1-11] on Mo(110)"], "about": "Single points in VASP on PBEsol's structures, each stretched to the method's own bulk lattice, at 0 K and with no reconstruction. The method missed our check of whether guests gather at steps: r²SCAN+rVV10 matched 27 of 29 observations on our usual k-mesh, but so does always guessing steps. The cell's size is the largest numerical error that we found. In PBEsol tests of guests on Cu, Mo and Ru, terraces about 1.5 times as wide moved the binding by 0.01 to 0.12 eV, which is 5 to 40% of those over 0.1 eV."}], "members": [{"member": "the A step (close-packed, with a square microfacet) on Cu(111)", "r²SCAN+rVV10": 0.02, "PBEsol": 0.02, "RPBE": 0.0}, {"member": "the B step (close-packed, with a triangular microfacet) on Cu(111)", "r²SCAN+rVV10": -0.02, "PBEsol": 0.0, "RPBE": 0.0}, {"member": "the step along [011] on Cu(100)", "r²SCAN+rVV10": 0.06, "PBEsol": 0.09, "RPBE": 0.05}, {"member": "the step along [1-11] on Mo(110)", "r²SCAN+rVV10": 0.34, "PBEsol": 0.3, "RPBE": 0.26}], "agreement": {"margin": 0.05, "all methods": {"on_each_member's_sign": {"agree": 1, "disagree": 0, "too_close_to_tell": 3}, "on_each_pair's_order": {"agree": 3, "disagree": 0, "too_close_to_tell": 3}}, "PBEsol against r²SCAN+rVV10": {"on_each_member's_sign": {"agree": 2, "disagree": 0, "too_close_to_tell": 2}, "on_each_pair's_order": {"agree": 4, "disagree": 0, "too_close_to_tell": 2}, "mean_difference": 0.0025, "mean_absolute_difference_as_percent_of_the_mean_size": 20.5, "mean_absolute_difference_in_changes_between_members_as_percent_of_their_mean_size": 20.5}, "RPBE against r²SCAN+rVV10": {"on_each_member's_sign": {"agree": 1, "disagree": 0, "too_close_to_tell": 3}, "on_each_pair's_order": {"agree": 3, "disagree": 0, "too_close_to_tell": 3}, "mean_difference": -0.0225, "mean_absolute_difference_as_percent_of_the_mean_size": 29.5, "mean_absolute_difference_in_changes_between_members_as_percent_of_their_mean_size": 27.7}}}, {"quantity": "the energy in the edge, relative to that in the terrace, in eV", "methods_and_checks": [{"for": ["the A step (close-packed, with a square microfacet) on Cu(111)", "the B step (close-packed, with a triangular microfacet) on Cu(111)", "the step along [011] on Cu(100)"], "about": "Single points in VASP on PBEsol's structures, each stretched to the method's own bulk lattice, at 0 K and with no reconstruction. The k-mesh is about 1.4 times as dense each way as our usual one. The method missed our check of whether guests gather at steps: r²SCAN+rVV10 matched 27 of 29 observations on our usual k-mesh, but so does always guessing steps. The cell's size is the largest numerical error that we found. In PBEsol tests of guests on Cu, Mo and Ru, terraces about 1.5 times as wide moved the binding by 0.01 to 0.12 eV, which is 5 to 40% of those over 0.1 eV."}, {"for": ["the step along [1-11] on Mo(110)"], "about": "Single points in VASP on PBEsol's structures, each stretched to the method's own bulk lattice, at 0 K and with no reconstruction. The method missed our check of whether guests gather at steps: r²SCAN+rVV10 matched 27 of 29 observations on our usual k-mesh, but so does always guessing steps. The cell's size is the largest numerical error that we found. In PBEsol tests of guests on Cu, Mo and Ru, terraces about 1.5 times as wide moved the binding by 0.01 to 0.12 eV, which is 5 to 40% of those over 0.1 eV."}], "members": [{"member": "the A step (close-packed, with a square microfacet) on Cu(111)", "r²SCAN+rVV10": 0.05, "PBEsol": 0.08, "RPBE": 0.05}, {"member": "the B step (close-packed, with a triangular microfacet) on Cu(111)", "r²SCAN+rVV10": 0.04, "PBEsol": 0.07, "RPBE": 0.03}, {"member": "the step along [011] on Cu(100)", "r²SCAN+rVV10": 0.01, "PBEsol": 0.02, "RPBE": -0.01}, {"member": "the step along [1-11] on Mo(110)", "r²SCAN+rVV10": -0.34, "PBEsol": -0.3, "RPBE": -0.32}], "agreement": {"margin": 0.05, "all methods": {"on_each_member's_sign": {"agree": 1, "disagree": 0, "too_close_to_tell": 3}, "on_each_pair's_order": {"agree": 3, "disagree": 0, "too_close_to_tell": 3}}, "PBEsol against r²SCAN+rVV10": {"on_each_member's_sign": {"agree": 1, "disagree": 0, "too_close_to_tell": 3}, "on_each_pair's_order": {"agree": 3, "disagree": 0, "too_close_to_tell": 3}, "mean_difference": 0.0275, "mean_absolute_difference_as_percent_of_the_mean_size": 25.0, "mean_absolute_difference_in_changes_between_members_as_percent_of_their_mean_size": 7.5}, "RPBE against r²SCAN+rVV10": {"on_each_member's_sign": {"agree": 1, "disagree": 0, "too_close_to_tell": 3}, "on_each_pair's_order": {"agree": 3, "disagree": 0, "too_close_to_tell": 3}, "mean_difference": -0.0025, "mean_absolute_difference_as_percent_of_the_mean_size": 11.4, "mean_absolute_difference_in_changes_between_members_as_percent_of_their_mean_size": 10.8}}}, {"quantity": "the energy in the foot, relative to that in the terrace, in eV", "methods_and_checks": [{"for": ["the A step (close-packed, with a square microfacet) on Cu(111)", "the B step (close-packed, with a triangular microfacet) on Cu(111)", "the step along [011] on Cu(100)"], "about": "Single points in VASP on PBEsol's structures, each stretched to the method's own bulk lattice, at 0 K and with no reconstruction. The k-mesh is about 1.4 times as dense each way as our usual one. The method missed our check of whether guests gather at steps: r²SCAN+rVV10 matched 27 of 29 observations on our usual k-mesh, but so does always guessing steps. The cell's size is the largest numerical error that we found. In PBEsol tests of guests on Cu, Mo and Ru, terraces about 1.5 times as wide moved the binding by 0.01 to 0.12 eV, which is 5 to 40% of those over 0.1 eV."}, {"for": ["the step along [1-11] on Mo(110)"], "about": "Single points in VASP on PBEsol's structures, each stretched to the method's own bulk lattice, at 0 K and with no reconstruction. The method missed our check of whether guests gather at steps: r²SCAN+rVV10 matched 27 of 29 observations on our usual k-mesh, but so does always guessing steps. The cell's size is the largest numerical error that we found. In PBEsol tests of guests on Cu, Mo and Ru, terraces about 1.5 times as wide moved the binding by 0.01 to 0.12 eV, which is 5 to 40% of those over 0.1 eV."}], "members": [{"member": "the A step (close-packed, with a square microfacet) on Cu(111)", "r²SCAN+rVV10": -0.02, "PBEsol": -0.02, "RPBE": 0.0}, {"member": "the B step (close-packed, with a triangular microfacet) on Cu(111)", "r²SCAN+rVV10": 0.02, "PBEsol": 0.0, "RPBE": 0.0}, {"member": "the step along [011] on Cu(100)", "r²SCAN+rVV10": -0.06, "PBEsol": -0.09, "RPBE": -0.05}, {"member": "the step along [1-11] on Mo(110)", "r²SCAN+rVV10": 0.65, "PBEsol": 0.62, "RPBE": 0.63}], "agreement": {"margin": 0.05, "all methods": {"on_each_member's_sign": {"agree": 1, "disagree": 0, "too_close_to_tell": 3}, "on_each_pair's_order": {"agree": 3, "disagree": 0, "too_close_to_tell": 3}}, "PBEsol against r²SCAN+rVV10": {"on_each_member's_sign": {"agree": 2, "disagree": 0, "too_close_to_tell": 2}, "on_each_pair's_order": {"agree": 4, "disagree": 0, "too_close_to_tell": 2}, "mean_difference": -0.02, "mean_absolute_difference_as_percent_of_the_mean_size": 10.7, "mean_absolute_difference_in_changes_between_members_as_percent_of_their_mean_size": 4.6}, "RPBE against r²SCAN+rVV10": {"on_each_member's_sign": {"agree": 1, "disagree": 0, "too_close_to_tell": 3}, "on_each_pair's_order": {"agree": 3, "disagree": 0, "too_close_to_tell": 3}, "mean_difference": -0.0025, "mean_absolute_difference_as_percent_of_the_mean_size": 9.3, "mean_absolute_difference_in_changes_between_members_as_percent_of_their_mean_size": 6.9}}}, {"quantity": "the energy added against the step, relative to that in the terrace, in eV", "methods_and_checks": [{"for": ["the A step (close-packed, with a square microfacet) on Cu(111)", "the B step (close-packed, with a triangular microfacet) on Cu(111)", "the step along [011] on Cu(100)"], "about": "Single points in VASP on PBEsol's structures, each stretched to the method's own bulk lattice, at 0 K and with no reconstruction. The k-mesh is about 1.4 times as dense each way as our usual one. The method missed our check of whether guests gather at steps: r²SCAN+rVV10 matched 27 of 29 observations on our usual k-mesh, but so does always guessing steps. The cell's size is the largest numerical error that we found. In PBEsol tests of guests on Cu, Mo and Ru, terraces about 1.5 times as wide moved the binding by 0.01 to 0.12 eV, which is 5 to 40% of those over 0.1 eV."}, {"for": ["the step along [1-11] on Mo(110)"], "about": "Single points in VASP on PBEsol's structures, each stretched to the method's own bulk lattice, at 0 K and with no reconstruction. The method missed our check of whether guests gather at steps: r²SCAN+rVV10 matched 27 of 29 observations on our usual k-mesh, but so does always guessing steps. The cell's size is the largest numerical error that we found. In PBEsol tests of guests on Cu, Mo and Ru, terraces about 1.5 times as wide moved the binding by 0.01 to 0.12 eV, which is 5 to 40% of those over 0.1 eV."}], "members": [{"member": "the A step (close-packed, with a square microfacet) on Cu(111)", "r²SCAN+rVV10": 0.43, "PBEsol": 0.5, "RPBE": 0.36}, {"member": "the B step (close-packed, with a triangular microfacet) on Cu(111)", "r²SCAN+rVV10": 0.48, "PBEsol": 0.54, "RPBE": 0.38}, {"member": "the step along [011] on Cu(100)", "r²SCAN+rVV10": 0.4, "PBEsol": 0.44, "RPBE": 0.31}, {"member": "the step along [1-11] on Mo(110)", "r²SCAN+rVV10": -0.31, "PBEsol": -0.27, "RPBE": -0.38}], "agreement": {"margin": 0.05, "all methods": {"on_each_member's_sign": {"agree": 4, "disagree": 0}, "on_each_pair's_order": {"agree": 4, "disagree": 0, "too_close_to_tell": 2}}, "PBEsol against r²SCAN+rVV10": {"on_each_member's_sign": {"agree": 4, "disagree": 0}, "on_each_pair's_order": {"agree": 4, "disagree": 0, "too_close_to_tell": 2}, "mean_difference": 0.0525, "mean_absolute_difference_as_percent_of_the_mean_size": 13.0, "mean_absolute_difference_in_changes_between_members_as_percent_of_their_mean_size": 4.6}, "RPBE against r²SCAN+rVV10": {"on_each_member's_sign": {"agree": 4, "disagree": 0}, "on_each_pair's_order": {"agree": 4, "disagree": 0, "too_close_to_tell": 2}, "mean_difference": -0.0825, "mean_absolute_difference_as_percent_of_the_mean_size": 20.4, "mean_absolute_difference_in_changes_between_members_as_percent_of_their_mean_size": 4.6}}}, {"quantity": "the energy added on the terrace, relative to that in the terrace, in eV", "methods_and_checks": [{"for": ["the A step (close-packed, with a square microfacet) on Cu(111)", "the B step (close-packed, with a triangular microfacet) on Cu(111)", "the step along [011] on Cu(100)"], "about": "Single points in VASP on PBEsol's structures, each stretched to the method's own bulk lattice, at 0 K and with no reconstruction. The k-mesh is about 1.4 times as dense each way as our usual one. The method missed our check of whether guests gather at steps: r²SCAN+rVV10 matched 27 of 29 observations on our usual k-mesh, but so does always guessing steps. The cell's size is the largest numerical error that we found. In PBEsol tests of guests on Cu, Mo and Ru, terraces about 1.5 times as wide moved the binding by 0.01 to 0.12 eV, which is 5 to 40% of those over 0.1 eV."}, {"for": ["the step along [1-11] on Mo(110)"], "about": "Single points in VASP on PBEsol's structures, each stretched to the method's own bulk lattice, at 0 K and with no reconstruction. The method missed our check of whether guests gather at steps: r²SCAN+rVV10 matched 27 of 29 observations on our usual k-mesh, but so does always guessing steps. The cell's size is the largest numerical error that we found. In PBEsol tests of guests on Cu, Mo and Ru, terraces about 1.5 times as wide moved the binding by 0.01 to 0.12 eV, which is 5 to 40% of those over 0.1 eV."}], "members": [{"member": "the A step (close-packed, with a square microfacet) on Cu(111)", "r²SCAN+rVV10": 1.32, "PBEsol": 1.4, "RPBE": 1.04}, {"member": "the B step (close-packed, with a triangular microfacet) on Cu(111)", "r²SCAN+rVV10": 1.33, "PBEsol": 1.4, "RPBE": 1.04}, {"member": "the step along [011] on Cu(100)", "r²SCAN+rVV10": 0.89, "PBEsol": 0.94, "RPBE": 0.66}, {"member": "the step along [1-11] on Mo(110)", "r²SCAN+rVV10": 0.05, "PBEsol": 0.14, "RPBE": -0.12}], "agreement": {"margin": 0.05, "all methods": {"on_each_member's_sign": {"agree": 3, "disagree": 1}, "on_each_pair's_order": {"agree": 5, "disagree": 0, "too_close_to_tell": 1}}, "PBEsol against r²SCAN+rVV10": {"on_each_member's_sign": {"agree": 3, "disagree": 0, "too_close_to_tell": 1}, "on_each_pair's_order": {"agree": 5, "disagree": 0, "too_close_to_tell": 1}, "mean_difference": 0.0725, "mean_absolute_difference_as_percent_of_the_mean_size": 8.1, "mean_absolute_difference_in_changes_between_members_as_percent_of_their_mean_size": 3.0}, "RPBE against r²SCAN+rVV10": {"on_each_member's_sign": {"agree": 3, "disagree": 0, "too_close_to_tell": 1}, "on_each_pair's_order": {"agree": 5, "disagree": 0, "too_close_to_tell": 1}, "mean_difference": -0.242, "mean_absolute_difference_as_percent_of_the_mean_size": 27.0, "mean_absolute_difference_in_changes_between_members_as_percent_of_their_mean_size": 9.6}}}]}